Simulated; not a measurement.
{"material": "R-3m LiPb(10-11) on C2/m Lu₂Si₂O₇(110)", "family": "metals on semiconductors and insulators", "design": {"substrate": "Lu2Si2O7", "film": "LiPb", "fit": 1}, "method": "One abrupt interface between two stoichiometric slabs in vacuum, at 0 K, with the film strained to the substrate. Indices are on the axes of each space group's standard setting. Each crystal was relaxed beforehand in r²SCAN+rVV10 in VASP. The learned potential PET-MAD ranked its faces and endings, and with D3 chose the arrangement, and but for magnetic metals and some other magnets set the film's thinning and inner displacements and each slab's far face, which DFT holds as they are. r²SCAN+rVV10 in our DFT code (PAW, 480 eV, dipole correction) relaxed up to 6 Å on each side of the interface, and the same atoms of each slab alone, for up to three pairs of endings. The values are those of the pair with the highest work of separation less the cost of its two cuts, which is the potential's less what the bare slabs gain in DFT. Band edges are those of the unstrained bulk crystals in HSE06, plus any spin–orbit shift from r²SCAN in VASP, lined up by the atoms' potentials in each slab's middle, and followed to the interface along any field there.", "check_against_measurements": {"summary": "The barriers were compared with published measurements on 249 pairs, whatever face was measured and with a pair's two barriers related by its measured gap, and were 0.45 eV off for electrons and 0.53 for holes (root mean square), with the largest misses on wide gaps. Their differences between two substrates under one metal beat predicting none, though for electrons only narrowly without the gaps of over 5 eV, but those between two metals on one substrate didn't: they were 0.44 eV off against 0.38, though 70% of those measured at 0.2 eV or more had the right sign. The works were compared with those of 62 pairs, mostly from liquid drops on ceramics or glass and then raised by 28% (the median by which the solid metals' calculated surface energies exceed their liquids' measured surface tensions), and were 0.76 J/m² too high on average, most of all on nitrides, SiC and diamond, and their differences were worse than predicting none (1.04 against 0.54 J/m²). The dipole is unchecked. Where two metals' barriers were calculated to differ by 0.65 eV or more, the measured difference was typically a third of that, so a ranking of metals is the calculation's, and may not hold in real contacts. The 25 electron barriers that were calculated at 0.6 eV or less, with 1.5 eV or more for holes, were 0.5 eV too low on average. About a fifth of the library was added after this comparison: most of its magnets, ordered alloys and semimetals, every crystal of over 24 atoms, and those with Pr, Nd or a noble gas. Eleven electron barriers with those metals, seven of them Cr's, were then 0.77 eV off, or 0.43 without Cr on BN, which was 2.2 eV too low. Three more were stopped unfinished.", "properties": {"electron barrier": {"bar": "missed, with an error in a change of substrate of 0.63 eV, against a bar of 0.40 and 1.31 for predicting no change", "least_change_taken_as_resolved": "0.65 eV"}, "hole barrier": {"bar": "missed, with an error in a change of substrate of 0.80 eV, against a bar of 0.40 and 1.71 for predicting no change", "least_change_taken_as_resolved": "0.8 eV"}}, "failed": {"a barrier's change between two metals on one substrate": "an error of 0.44 eV, against a bar of 0.40 and 0.38 for predicting no change", "work of separation": "an error in a change of 1.04 J/m², against a bar of 0.45 and 0.54 for predicting no change"}}, "known_limit": "Against measurements of liquid metals on crystals with a gap, this method's works of separation did worse than predicting no change. They are those of ideal, clean faces, and can be many times the measured ones, above all on diamond, SiC and nitrides. Where our DFT code holds a lanthanide's 4f shell in the core, it uses pslibrary's PAW files with an added f projector. That projector was set by agreement with VASP, so a repeat in VASP isn't wholly independent.", "warnings": ["The 4f electrons of Lu are held in the core, as for a trivalent atom, by pslibrary's PAW files with an added f projector that was set by agreement with VASP.", "Nothing tests how far the two crystals would react in time, or whether this interface could be grown. Other faces, endings or oxygen contents can give very different values."], "substrate": {"formula": "Lu2Si2O7", "space_group": "C2/m", "lattice_lengths_A": [6.701, 8.735, 4.699], "face": "(110)", "cells_in_the_ending": 1, "outer_planes_before_relaxing": "O₂, Lu at 0.4 Å, Si at 0.9 Å, O at 1.6 Å", "on_the_relaxed_bare_face": "each element's outermost atom lies at a depth of 0.0 Å for O, 0.6 Å for Lu and 0.9 Å for Si", "hse06_gap_eV": 6.72, "r2scan_rvv10_gap_without_spin_orbit_coupling_eV": 5.47, "spin_orbit_coupling_included": true, "bare_ionisation_energy_eV": 8.27, "bare_electron_affinity_eV": 1.55}, "film": {"formula": "LiPb", "space_group": "R-3m", "lattice_lengths_A": [4.973, 4.973, 6.115], "face": "(10-11)", "cells_in_the_ending": 1, "outer_planes_before_relaxing": "Li, Pb at 1.8 Å", "on_the_relaxed_bare_face": "each element's outermost atom lies at a depth of 0.0 Å for Li and 1.5 Å for Pb", "note": "The lattice lengths are the unstrained crystal's, and the bare levels the strained film's.", "bare_work_function_eV": 2.88}, "fit": "8 cells of LiPb(10-11) on 4 of Lu₂Si₂O₇(110), with [10-1-2] along [1-14], in 102.6 Å² and 240 atoms; the film is strained by +4.6% and −1.1% in the plane and −1.9% along its normal", "values": {"electron_barrier_eV": 1.28, "hole_barrier_eV": 5.44, "work_of_separation_J_per_m2": 0.88, "shortest_distance_across_A": 1.89, "interface_dipole_eV": 0.05}, "standard_errors": {}, "definitions": {"electron_barrier_eV": "The substrate's conduction edge less the Fermi level.", "hole_barrier_eV": "The Fermi level less the substrate's valence edge.", "work_of_separation_J_per_m2": "The energy to part the interface into two relaxed slabs, with the film still strained.", "shortest_distance_across_A": "The shortest distance between an atom of the substrate and one of the film.", "interface_dipole_eV": "How far joining raises the film's levels against the substrate's, from where a common vacuum level puts them."}, "search": ["the learned potential PET-MAD, with D3's dispersion, relaxed 32 placings of 2 pairs of endings, and has a work of separation of 1.09 J/m² for this one", "Lu₂Si₂O₇ ends, before relaxing and in one cell of its face, in O₂, Lu at 0.4 Å, Si at 0.9 Å, O at 1.6 Å", "LiPb ends, before relaxing and in one cell of its face, in Li, Pb at 1.8 Å"], "other_endings": ["in the same DFT with LiPb ending in Pb, Li at 1.8 Å, which ranks 0.44 J/m² behind: electron barrier 2.44 eV, hole barrier 4.28 eV, dipole +0.13 eV and work of separation 0.44 J/m², with a bare work function of 4.11 eV for LiPb and Pb–O nearest across (its joined cell's furthest atom, of O, moved 0.52 Å)"], "bonding": "shortest distance across 1.89 Å (Li–O, the film's atom first); contacts within 1.17 times their covalent radii and 0.7 Å of both atoms' shortest: Li–O 8.8 per nm² at 1.89–2.04 Å, Pb–Lu 1.9 per nm² at 3.45–3.53 Å", "structure": {"cell_A": [[8.694, 5.46, 0.0], [-1.409, 10.919, 0.0], [0.0, 0.0, 48.0]], "symbols": "O O Lu Si O O O Si Lu O O O O Lu Si O O O Si Lu O O O O Lu Si O O O Si Lu O O O O Lu Si O O O Si Lu O O O O Lu Si O O O Si Lu O O O O Lu Si O O O Si Lu O O O O Lu Si O O O Si Lu O O O O Lu Si O O O Si Lu O O O O Lu Si O O O Si Lu O O O O Lu Si O O O Si Lu O O O O Lu Si O O O Si Lu O O O O Lu Si O O O Si Lu O O O O Lu Si O O O Si Lu O O O O Lu Si O O O Si Lu O O O O Lu Si O O O Si Lu O O O O Lu Si O O O Si Lu O O Pb Li Pb Li Pb Li Pb Li Pb Li Pb Li Pb Li Pb Li Pb Li Pb Li Pb Li Pb Li Pb Li Pb Li Pb Li Pb Li Pb Li Pb Li Pb Li Pb Li Pb Li Pb Li Pb Li Pb Li Pb Li Pb Li Pb Li Pb Li Pb Li Pb Li Pb Li Pb Li", "substrate_atoms": 176, "positions_from_the_learned_potential_A": [[1.35, 11.28, 7.6], [8.3, 8.14, 7.35], [1.1, 4.0, 8.0], [2.06, 12.57, 8.26], [2.35, 2.63, 9.02], [3.01, 12.04, 9.51], [0.41, 4.35, 9.95], [-1.17, 11.0, 10.64], [1.86, 2.99, 11.11], [2.99, 4.87, 11.44], [1.15, 1.0, 11.64], [3.28, 2.26, 12.72], [0.72, 3.92, 12.74], [1.18, 11.17, 13.16], [4.21, 3.27, 13.61], [3.28, 4.41, 14.33], [0.24, 2.4, 14.77], [0.48, 11.32, 15.21], [0.96, 1.53, 15.93], [2.59, 4.55, 16.38], [3.05, 11.8, 16.8], [1.89, 2.54, 16.82], [3.99, 3.79, 17.96], [1.42, 5.45, 17.98], [1.88, 12.7, 18.4], [0.21, 4.8, 18.85], [-0.01, 0.48, 19.57], [0.94, 3.93, 20.01], [2.6, 1.93, 20.45], [1.67, 3.06, 21.17], [2.59, 11.54, 21.62], [0.46, 2.41, 22.04], [2.6, 4.07, 22.06], [-0.03, 5.35, 23.2], [1.44, 12.49, 23.28], [4.06, 3.38, 23.6], [0.29, 11.7, 24.1], [0.79, 1.83, 24.97], [1.33, 5.21, 25.32], [3.47, 3.72, 25.68], [2.34, 4.63, 26.45], [-0.01, 2.19, 26.91], [1.6, 3.57, 27.41], [2.84, 11.16, 27.06], [2.05, 5.82, 7.6], [7.6, 13.6, 7.35], [0.4, 9.46, 8.0], [2.76, 7.11, 8.26], [1.64, 8.09, 9.02], [3.72, 6.58, 9.51], [-0.29, 9.81, 9.95], [-0.46, 5.54, 10.64], [1.15, 8.45, 11.11], [2.29, 10.33, 11.44], [0.44, 6.46, 11.64], [2.58, 7.72, 12.72], [0.01, 9.38, 12.74], [1.88, 5.71, 13.16], [3.5, 8.73, 13.61], [2.58, 9.87, 14.33], [-0.47, 7.86, 14.77], [1.19, 5.86, 15.21], [0.26, 6.99, 15.93], [1.88, 10.01, 16.38], [3.75, 6.34, 16.8], [1.19, 8.0, 16.82], [3.28, 9.25, 17.96], [0.72, 10.91, 17.98], [2.59, 7.24, 18.4], [-0.49, 10.26, 18.85], [-0.71, 5.93, 19.57], [0.24, 9.39, 20.01], [1.89, 7.39, 20.45], [0.96, 8.52, 21.17], [3.29, 6.08, 21.62], [-0.24, 7.87, 22.04], [1.89, 9.53, 22.06], [-0.66, 10.78, 23.17], [2.18, 6.89, 23.41], [3.3, 8.76, 23.68], [0.89, 6.28, 24.17], [0.05, 7.49, 24.89], [1.13, 10.65, 25.03], [2.8, 8.84, 25.88], [1.86, 10.09, 26.38], [-0.56, 7.94, 26.88], [0.69, 9.59, 27.36], [3.02, 5.89, 27.22], [6.75, 5.82, 7.6], [3.6, 8.14, 7.35], [5.1, 9.46, 8.0], [7.46, 7.11, 8.26], [6.34, 8.09, 9.02], [8.42, 6.58, 9.51], [4.41, 9.81, 9.95], [4.24, 5.54, 10.64], [5.85, 8.45, 11.11], [6.99, 10.33, 11.44], [5.14, 6.46, 11.64], [7.28, 7.72, 12.72], [4.71, 9.38, 12.74], [6.58, 5.71, 13.16], [8.2, 8.73, 13.61], [7.28, 9.87, 14.33], [4.23, 7.86, 14.77], [5.89, 5.86, 15.21], [4.96, 6.99, 15.93], [6.58, 10.01, 16.38], [8.45, 6.34, 16.8], [5.89, 8.0, 16.82], [7.98, 9.25, 17.96], [5.42, 10.91, 17.98], [7.29, 7.24, 18.4], [4.21, 10.26, 18.85], [3.99, 5.93, 19.57], [4.94, 9.39, 20.01], [6.59, 7.39, 20.45], [5.66, 8.52, 21.17], [7.99, 6.08, 21.62], [4.46, 7.87, 22.04], [6.59, 9.53, 22.06], [3.99, 10.78, 23.25], [6.93, 6.9, 23.42], [8.04, 8.78, 23.68], [5.65, 6.2, 24.09], [4.81, 7.33, 24.91], [5.59, 10.77, 25.27], [7.54, 9.1, 25.85], [6.5, 10.22, 26.49], [4.22, 7.63, 26.93], [5.52, 9.37, 27.48], [7.34, 5.95, 27.13], [6.05, 11.28, 7.6], [2.9, 13.6, 7.35], [5.8, 4.0, 8.0], [6.75, 12.57, 8.26], [5.64, 13.55, 9.02], [7.71, 12.04, 9.51], [5.11, 4.35, 9.95], [3.53, 11.0, 10.64], [5.15, 13.91, 11.11], [7.69, 4.87, 11.44], [4.44, 11.92, 11.64], [6.57, 13.18, 12.72], [5.42, 3.92, 12.74], [5.88, 11.17, 13.16], [7.5, 14.19, 13.61], [6.57, 15.33, 14.33], [3.53, 13.32, 14.77], [5.18, 11.32, 15.21], [4.26, 12.45, 15.93], [5.88, 15.47, 16.38], [7.75, 11.8, 16.8], [5.18, 13.46, 16.82], [7.28, 14.71, 17.96], [6.12, 5.45, 17.98], [6.58, 12.7, 18.4], [4.91, 4.8, 18.85], [3.28, 11.39, 19.57], [5.64, 3.93, 20.01], [5.89, 12.85, 20.45], [4.96, 13.98, 21.17], [7.29, 11.54, 21.62], [3.75, 13.33, 22.04], [5.89, 14.99, 22.06], [4.75, 5.36, 23.04], [6.14, 12.42, 23.33], [7.3, 14.25, 23.64], [4.92, 11.75, 24.15], [4.03, 12.91, 24.88], [6.07, 4.96, 25.09], [6.82, 14.64, 25.8], [6.96, 4.57, 26.4], [3.17, 13.23, 26.79], [4.74, 14.5, 27.41], [7.27, 11.44, 27.25], [2.09, 11.74, 40.65], [4.27, 13.11, 38.95], [2.1, 11.75, 37.36], [4.27, 13.11, 35.63], [2.1, 11.75, 33.9], [4.34, 13.29, 32.29], [2.39, 11.96, 30.39], [4.77, 13.74, 29.19], [1.35, 8.33, 40.65], [3.53, 9.7, 38.95], [1.36, 8.33, 37.36], [3.54, 9.7, 35.63], [1.37, 8.34, 33.9], [3.41, 9.64, 32.14], [1.29, 8.16, 30.34], [4.06, 10.46, 28.38], [0.62, 4.92, 40.65], [2.8, 6.28, 38.95], [0.63, 4.92, 37.36], [2.8, 6.29, 35.63], [0.63, 4.92, 33.9], [2.77, 6.3, 32.28], [0.54, 4.81, 30.76], [2.55, 5.94, 29.03], [-0.12, 1.5, 40.65], [2.06, 2.87, 38.95], [-0.11, 1.51, 37.36], [2.07, 2.87, 35.63], [-0.1, 1.51, 33.9], [2.09, 2.81, 32.23], [-0.08, 1.65, 30.31], [2.1, 3.08, 29.14], [6.44, 14.47, 40.65], [-0.08, 10.38, 38.95], [6.44, 14.48, 37.36], [-0.08, 10.38, 35.63], [6.45, 14.48, 33.9], [0.12, 10.49, 32.1], [6.93, 14.5, 30.48], [0.33, 10.49, 28.95], [5.7, 11.06, 40.65], [-0.82, 6.97, 38.95], [5.71, 11.06, 37.36], [-0.81, 6.97, 35.63], [5.72, 11.07, 33.9], [-0.82, 6.96, 32.3], [5.49, 11.2, 30.75], [7.57, 11.66, 29.12], [4.97, 7.65, 40.65], [7.14, 9.01, 38.95], [4.97, 7.65, 37.36], [7.15, 9.02, 35.63], [4.98, 7.65, 33.9], [6.98, 8.91, 32.15], [4.64, 7.52, 30.39], [6.47, 9.05, 29.15], [4.23, 4.23, 40.65], [6.41, 5.6, 38.95], [4.24, 4.24, 37.36], [6.41, 5.6, 35.63], [4.25, 4.24, 33.9], [6.56, 5.64, 32.06], [4.26, 4.31, 30.65], [6.64, 5.64, 28.91]], "relaxed_positions_A": [[1.35, 11.28, 7.6], [8.3, 8.14, 7.35], [1.1, 4.0, 8.0], [2.06, 12.57, 8.26], [2.35, 2.63, 9.02], [3.01, 12.04, 9.51], [0.41, 4.35, 9.95], [-1.17, 11.0, 10.64], [1.86, 2.99, 11.11], [2.99, 4.87, 11.44], [1.15, 1.0, 11.64], [3.28, 2.26, 12.72], [0.72, 3.92, 12.74], [1.18, 11.17, 13.16], [4.21, 3.27, 13.61], [3.28, 4.41, 14.33], [0.24, 2.4, 14.77], [0.48, 11.32, 15.21], [0.96, 1.53, 15.93], [2.59, 4.55, 16.38], [3.05, 11.8, 16.8], [1.89, 2.54, 16.82], [3.99, 3.79, 17.96], [1.42, 5.45, 17.98], [1.88, 12.7, 18.4], [0.21, 4.8, 18.85], [-0.01, 0.48, 19.57], [0.94, 3.93, 20.01], [2.6, 1.93, 20.45], [1.67, 3.06, 21.17], [2.59, 11.54, 21.62], [0.46, 2.41, 22.04], [2.6, 4.07, 22.06], [-0.04, 5.34, 23.13], [1.44, 12.49, 23.23], [4.08, 3.36, 23.59], [0.28, 11.72, 24.05], [0.76, 1.86, 24.9], [1.33, 5.17, 25.21], [3.48, 3.72, 25.61], [2.35, 4.63, 26.37], [0.0, 2.18, 26.89], [1.6, 3.55, 27.32], [2.84, 11.16, 26.98], [2.05, 5.82, 7.6], [7.6, 13.6, 7.35], [0.4, 9.46, 8.0], [2.76, 7.11, 8.26], [1.64, 8.09, 9.02], [3.72, 6.58, 9.51], [-0.29, 9.81, 9.95], [-0.46, 5.54, 10.64], [1.15, 8.45, 11.11], [2.29, 10.33, 11.44], [0.44, 6.46, 11.64], [2.58, 7.72, 12.72], [0.01, 9.38, 12.74], [1.88, 5.71, 13.16], [3.5, 8.73, 13.61], [2.58, 9.87, 14.33], [-0.47, 7.86, 14.77], [1.19, 5.86, 15.21], [0.26, 6.99, 15.93], [1.88, 10.01, 16.38], [3.75, 6.34, 16.8], [1.19, 8.0, 16.82], [3.28, 9.25, 17.96], [0.72, 10.91, 17.98], [2.59, 7.24, 18.4], [-0.49, 10.26, 18.85], [-0.71, 5.93, 19.57], [0.24, 9.39, 20.01], [1.89, 7.39, 20.45], [0.96, 8.52, 21.17], [3.29, 6.08, 21.62], [-0.24, 7.87, 22.04], [1.89, 9.53, 22.06], [-0.67, 10.78, 23.12], [2.17, 6.91, 23.34], [3.32, 8.75, 23.66], [0.88, 6.28, 24.11], [0.03, 7.48, 24.83], [1.11, 10.66, 24.98], [2.81, 8.84, 25.79], [1.86, 10.08, 26.31], [-0.57, 7.92, 26.85], [0.7, 9.54, 27.28], [3.01, 5.9, 27.11], [6.75, 5.82, 7.6], [3.6, 8.14, 7.35], [5.1, 9.46, 8.0], [7.46, 7.11, 8.26], [6.34, 8.09, 9.02], [8.42, 6.58, 9.51], [4.41, 9.81, 9.95], [4.24, 5.54, 10.64], [5.85, 8.45, 11.11], [6.99, 10.33, 11.44], [5.14, 6.46, 11.64], [7.28, 7.72, 12.72], [4.71, 9.38, 12.74], [6.58, 5.71, 13.16], [8.2, 8.73, 13.61], [7.28, 9.87, 14.33], [4.23, 7.86, 14.77], [5.89, 5.86, 15.21], [4.96, 6.99, 15.93], [6.58, 10.01, 16.38], [8.45, 6.34, 16.8], [5.89, 8.0, 16.82], [7.98, 9.25, 17.96], [5.42, 10.91, 17.98], [7.29, 7.24, 18.4], [4.21, 10.26, 18.85], [3.99, 5.93, 19.57], [4.94, 9.39, 20.01], [6.59, 7.39, 20.45], [5.66, 8.52, 21.17], [7.99, 6.08, 21.62], [4.46, 7.87, 22.04], [6.59, 9.53, 22.06], [3.97, 10.77, 23.17], [6.91, 6.92, 23.34], [8.05, 8.78, 23.68], [5.64, 6.2, 24.04], [4.79, 7.33, 24.85], [5.58, 10.71, 25.16], [7.53, 9.08, 25.8], [6.48, 10.2, 26.42], [4.21, 7.64, 26.88], [5.49, 9.37, 27.41], [7.35, 5.95, 27.02], [6.05, 11.28, 7.6], [2.9, 13.6, 7.35], [5.8, 4.0, 8.0], [6.75, 12.57, 8.26], [5.64, 13.55, 9.02], [7.71, 12.04, 9.51], [5.11, 4.35, 9.95], [3.53, 11.0, 10.64], [5.15, 13.91, 11.11], [7.69, 4.87, 11.44], [4.44, 11.92, 11.64], [6.57, 13.18, 12.72], [5.42, 3.92, 12.74], [5.88, 11.17, 13.16], [7.5, 14.19, 13.61], [6.57, 15.33, 14.33], [3.53, 13.32, 14.77], [5.18, 11.32, 15.21], [4.26, 12.45, 15.93], [5.88, 15.47, 16.38], [7.75, 11.8, 16.8], [5.18, 13.46, 16.82], [7.28, 14.71, 17.96], [6.12, 5.45, 17.98], [6.58, 12.7, 18.4], [4.91, 4.8, 18.85], [3.28, 11.39, 19.57], [5.64, 3.93, 20.01], [5.89, 12.85, 20.45], [4.96, 13.98, 21.17], [7.29, 11.54, 21.62], [3.75, 13.33, 22.04], [5.89, 14.99, 22.06], [4.73, 5.35, 22.99], [6.13, 12.43, 23.27], [7.3, 14.25, 23.63], [4.9, 11.74, 24.1], [4.0, 12.88, 24.83], [6.1, 4.93, 24.98], [6.83, 14.62, 25.73], [6.96, 4.56, 26.32], [3.13, 13.21, 26.77], [4.71, 14.49, 27.29], [7.24, 11.44, 27.14], [2.09, 11.75, 40.59], [4.27, 13.12, 38.88], [2.1, 11.76, 37.3], [4.27, 13.12, 35.57], [2.1, 11.76, 33.84], [4.34, 13.29, 32.23], [2.35, 11.96, 30.36], [4.81, 13.71, 29.09], [1.35, 8.34, 40.59], [3.53, 9.71, 38.88], [1.36, 8.35, 37.3], [3.54, 9.71, 35.57], [1.37, 8.35, 33.84], [3.4, 9.66, 32.09], [1.37, 8.18, 30.34], [4.03, 10.43, 28.37], [0.62, 4.93, 40.59], [2.8, 6.29, 38.88], [0.63, 4.93, 37.3], [2.8, 6.3, 35.57], [0.63, 4.94, 33.84], [2.76, 6.27, 32.21], [0.53, 4.85, 30.67], [2.57, 5.97, 28.96], [-0.11, 1.52, 40.59], [2.06, 2.88, 38.88], [-0.11, 1.52, 37.3], [2.07, 2.88, 35.57], [-0.1, 1.52, 33.84], [2.1, 2.84, 32.15], [-0.05, 1.63, 30.3], [2.09, 3.09, 29.08], [6.44, 14.48, 40.59], [-0.08, 10.39, 38.88], [6.44, 14.49, 37.3], [-0.08, 10.39, 35.57], [6.45, 14.49, 33.84], [0.11, 10.48, 32.03], [6.95, 14.46, 30.4], [0.34, 10.47, 28.88], [5.7, 11.07, 40.59], [-0.81, 6.98, 38.88], [5.71, 11.07, 37.3], [-0.81, 6.98, 35.57], [5.72, 11.08, 33.84], [-0.82, 6.97, 32.25], [5.48, 11.18, 30.72], [7.51, 11.69, 29.05], [4.97, 7.66, 40.59], [7.15, 9.02, 38.88], [4.97, 7.66, 37.3], [7.15, 9.03, 35.57], [4.98, 7.66, 33.84], [7.01, 8.92, 32.11], [4.67, 7.53, 30.38], [6.48, 9.05, 29.1], [4.23, 4.25, 40.59], [6.41, 5.61, 38.88], [4.24, 4.25, 37.3], [6.42, 5.61, 35.57], [4.25, 4.25, 33.84], [6.57, 5.61, 32.0], [4.29, 4.3, 30.56], [6.68, 5.66, 28.86]], "largest_force_eV_per_A": 0.077}, "run_times": ["structure search with the learned potential PET-MAD and D3 (240 atoms): 776 s on 16 vCPUs (AMD EPYC).", "r²SCAN+rVV10 potentials and edges of a bulk crystal in our DFT code (11 atoms): 4 s on 16 vCPUs (AMD EPYC).", "HSE06 band edges of a bulk crystal in our DFT code (11 atoms): 17 s on 16 vCPUs (AMD EPYC).", "r²SCAN+rVV10 relaxation of a slab in our DFT code, 4 runs (176 to 240 atoms): 1,104 to 6,994 s each on 16 vCPUs (AMD EPYC, Intel Xeon).", "r²SCAN+rVV10 single point of a slab in our DFT code, 2 runs (240 atoms): 1,159 to 1,899 s each on 60 vCPUs (Intel Xeon).", "r²SCAN+rVV10 single point of a slab in our DFT code (176 atoms): 1,067 s on 16 vCPUs (Intel Xeon).", "r²SCAN+rVV10 relaxation of a slab in our DFT code, 2 runs (64 atoms): 82 to 181 s each on 16 vCPUs (Intel Xeon).", "r²SCAN+rVV10 single point of a slab in our DFT code, 2 runs (64 atoms): 56 to 79 s each on 16 vCPUs (AMD EPYC)."]}